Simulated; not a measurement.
{"formula": "SiAsSe3", "space_group": "R-3", "property": "lattice thermal conductivity", "of": {"temperature_K": 600}, "method": {"name": "the phonons' Boltzmann equation with three-phonon, four-phonon and isotope scattering, and wave-like tunnelling between branches, on forces from r²SCAN+rVV10", "program": "The DFT code, phono3py 4.13 and FourPhonon 1.3, with our own scripts for the force constants", "known_error": "Our test against measurement left out runs that failed such a check."}, "notes": ["The crystal is taken as perfectly ordered, and any mixing of its elements on one kind of site, as in a solid solution, would usually lower the conductivity, and greatly if their masses differ widely.", "Wavevectors q are in the reciprocal axes of the conventional cell.", "The remaining notes are on the crystal's structure and ground state.", "The gap in r²SCAN+rVV10 is typically 20 to 30% too narrow, by our tests."], "caution": "Some of these results are doubtful; see the notes after them.", "structure": {"cell": {"a": 6.425, "c": 21.658}, "sites": [["As", "6c", 0, 0, 0.1943], ["Si", "6c", 0, 0, 0.447], ["Se", "18f", -0.0115, 0.3287, 0.5893]], "relaxed_in": "r²SCAN+rVV10", "starting_structure": "a guess, made by putting other elements into a known structure and scaling its cell"}, "values": {"conductivity_W_per_m_K": null}, "ground_state": {"method": "r²SCAN+rVV10", "program": "dft", "energy_above_hull_meV_per_atom": 66, "magnetic_order": "none"}, "notes_on_the_results": {"notes": ["The conductivity isn't settled, since much of the heat would pass by tunnelling between modes, which this method overestimates in a crystal of weakly bound layers, chains or molecules.", "The solution itself came to 0.92 W/(m K), as a mean over directions. That and the figures below may be far off, and count as no values. The force constants were fitted to the forces in 142 randomly displaced supercells, with Born charges found by perturbation theory with r²SCAN.", "By direction, the solution came to 1.25 W/(m K) in the plane of a and b, and 0.26 along c. The lowest isn't settled, since much of it is tunnelling between modes, which this method overestimates across weakly bound layers or chains.", "The heat capacity is 1.57 MJ/(m³ K). In displacements as large as classical thermal motion's, the cubic forces are 24% of the harmonic ones. The strongest bonds set that figure, which says little of a loosely held atom. Over all the modes, most of which carry little heat, the phonons' widths are on average 5.7% of their frequencies, and would be 3.5% without four-phonon scattering. Four-phonon collisions make 22% of the scattering of those that carry the heat.", "Half of the heat is carried by phonons below 28 cm⁻¹, and nine tenths below 98, in a spectrum that reaches 543 and whose widest gap runs from 421 to 542. Half is carried by free paths of over 11 nm, in modes that hold 0.90% of the heat capacity. Half is carried by phonons that are faster than 2.0 km/s, and half by those that live longer than 4.4 ps. These medians follow whichever modes still carry the heat, so more scattering can raise them.", "By frequency, in steps of 20 cm⁻¹ from zero, the shares of the heat are 21, 41, 13, 10, 5, 4 and 2%, with 4% above 140. By branch, counted from the lowest at each wavevector, the first 6 carry 15, 28, 27, 5, 3 and 3%, and the other 24 together 19%.", "These are the 8 modes with the largest shares of the heat on this mesh of 1,089 wavevectors, each with its number of equivalent wavevectors, its frequency, speed and lifetime, and their joint share: branch 3 at q = (1/11, 0, 0), ×6, 22 cm⁻¹, 4.0 km/s, 16 ps, 5.8%; branch 2 at q = (1/11, 0, 0), ×6, 13 cm⁻¹, 2.5 km/s, 36 ps, 5.0%; branch 3 at q = (1/11, 0, 1/3), ×6, 23 cm⁻¹, 3.9 km/s, 12 ps, 3.4%; branch 3 at q = (0, 1/11, 1/3), ×6, 23 cm⁻¹, 3.9 km/s, 11 ps, 3.3%; branch 2 at q = (1/11, 0, 1/3), ×6, 14 cm⁻¹, 2.4 km/s, 26 ps, 3.0%; branch 2 at q = (0, 1/11, 1/3), ×6, 14 cm⁻¹, 2.4 km/s, 24 ps, 2.8%; branch 3 at q = (0, 1/11, 2/3), ×6, 24 cm⁻¹, 3.5 km/s, 7.5 ps, 1.4%; branch 3 at q = (1/11, 0, 2/3), ×6, 24 cm⁻¹, 3.4 km/s, 7.8 ps, 1.4%. The modes nearest Γ also stand for the longer waves that the mesh misses, so their shares, and those of the lowest frequencies, depend on the mesh. The four-phonon rates are sampled at random, so the lifetime and share of a mode that is scattered mostly that way can be far off.", "It would be 31% higher without four-phonon scattering, the same with one isotope of each element, and 2% lower by relaxation times, which treat every collision as resisting the flow. Tunnelling between modes gives 21% of it, or 0.19 W/(m K), which is left out of the shares of the heat above. Our own correction for the longest sound waves, which phono3py's mesh samples poorly, gives 9% of the conductivity. In grains of 100 nm, whose walls scatter every phonon, it is 0.79 W/(m K), or 86% as much. Of the heat in those grains, tunnelling aside, half is carried below 37 cm⁻¹ and nine tenths below 107, and the lowest three branches carry 64%. Tunnelling isn't calculated again for the mean values without four-phonon scattering, with one isotope of each element and in grains, but is held at 0.19 W/(m K).", "By the fitted force constants, the lowest optical mode at Γ is 57 cm⁻¹, moving the atoms mostly along c, with 55% of its kinetic energy on As and 45% on Se; and the lowest mode of the waves that double the cell, at q = (0, 0, 3/2), is 12 cm⁻¹, moving the atoms mostly perpendicular to c, with 67% of its kinetic energy on Se and 24% on As. Under 40 cm⁻¹ the fit can be off by tens of cm⁻¹, and can hide a weak instability.", "At 600 K its phonons are strongly damped. Heat then also shifts their frequencies, which is left out, and can change the value by a third or more.", "In its harmonic spectrum, by frozen waves, a mode at Γ or on the zone's boundary is too soft, beside the calculation's noise, to be sure of its frequency or that it's real.", "The remaining notes are on the crystal's structure and ground state.", "The crystal's relaxation moved far from the starting structure."]}, "run_times": {"this_property": ["Drawing of randomly displaced supercells: 1 s on 4 vCPUs (Intel Xeon).", "r²SCAN+rVV10 single point, 142 runs: from 9 s (30 atoms, 2×2×2 k-mesh) to 35 s (50 atoms, 12 k-points) on 16 vCPUs (AMD EPYC), summing to 41 min.", "r²SCAN+rVV10 single point, 4 runs (30 atoms, 6 k-points): 19 to 28 s each on 4 vCPUs (AMD EPYC), summing to 89 s.", "r²SCAN DFPT permittivity and Born charges with their ground state (10 atoms, 81 k-points, further k-points of its own for the field's response): 72 s on 16 vCPUs (AMD EPYC).", "phono3py and FourPhonon, phonon Boltzmann transport with three-phonon scattering and randomly sampled four-phonon processes, after a fit of force constants to given forces (10 atoms, 1,089 three-phonon q-points): 4.4 min on 16 vCPUs (AMD EPYC).", "Together these used 12 vCPU-hours."]}}